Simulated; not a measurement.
{"formula": "MgCd3O4", "space_group": "Cmmm", "property": "band gap", "method": {"name": "HSE06, without phonons or spin–orbit coupling, but for the values that name the coupling", "program": "dft", "known_error": "In our tests on 31 oxides and halides of Zn, Cd, Ga, In, Ge, Sn or Sb, HSE06's gap was nearly always narrower than the measured one, by 0.55 eV on average."}, "caution": "The crystal's structure or ground state is in some doubt; see the notes after the results.", "structure": {"cell": {"a": 6.524, "b": 9.219, "c": 3.245}, "sites": [["Mg", "2a", 0, 0, 0], ["Cd", "2b", 0.5, 0, 0], ["Cd", "4f", 0.25, 0.25, 0.5], ["O", "4h", 0.2318, 0, 0.5], ["O", "4i", 0, 0.237, 0]], "relaxed_in": "r²SCAN", "starting_structure": "a guess, made by putting other elements into another crystal's structure, and relaxing or resizing it with learned potentials"}, "values": {"band_gap_eV": 1.33, "gap_type": "direct", "valence_top_at": "Γ", "conduction_bottom_at": "Γ", "least_direct_gap_eV": 1.33, "band_gap_with_spin_orbit_eV": 1.32}, "ground_state": {"method": "r²SCAN", "program": "dft", "energy_above_hull_meV_per_atom": 61, "band_gap_eV": 0.51, "magnetic_order": "none"}, "notes_on_the_results": {"notes": ["The gap with spin–orbit coupling is HSE06's, less the 0.01 eV that the coupling takes from the gap in r²SCAN on this structure.", "The remaining notes are on the crystal's structure and ground state.", "Learned potentials relaxed some other structures of this formula and put them higher, and DFT didn't calculate them, so one may still be lower."]}, "run_times": {"this_property": ["HSE06 single point with band energies (8 atoms, 150 k-points, bands at 3 k-points): 13 s on 16 vCPUs (AMD EPYC).", "r²SCAN+SOC single point with band energies (8 atoms, 144 k-points, with a search for the band edges over many further k-points): 6 s on 16 vCPUs (AMD EPYC).", "Together these used 5.1 vCPU-minutes.", "Of these, the runs added for a study of the band edges with spin–orbit coupling (methods run: r²SCAN+SOC) used 96 vCPU-seconds.", "A calculation may also rest on runs that weren't added for it."]}}